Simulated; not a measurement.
{"series": "Adsorption of AlMe2Cl on monoclinic ZrO₂(-111), beyond DFT", "what_changes": "how the surface is ended", "about": "These values are gathered from the members' own records, and the series may have further members that aren't given here. A pair of members is compared in the methods that have both. The methods disagree on it if two put it in opposite orders, each by more than any stated margin, and it's otherwise too close to tell if one is within that margin. Signs are counted likewise. A percentage is null where the mean size is within the margin. Agreement between methods doesn't show that they're right.", "quantities": [{"quantity": "adsorption energy, in eV", "methods_and_checks": ["Plane-wave PAW DFT, with one adsorbate in a periodic slab's cell. A learned potential proposed the poses, r²SCAN+rVV10 relaxed the best, and the other functionals took its lowest structure, which they relaxed again on metals and left as it was elsewhere, so another form may be lower in them. Each value is for the lowest structure found in which the adsorbate stays whole, counted from the clean slab and the free adsorbate, and is negative for binding. A member that reacted in every start, or in effect in its lowest structure, is missing. Reactions weren't searched for and no barrier was calculated, so a member with no remark on a lower product may be only metastable too. Members can also differ in their cell, as each one's coverage shows, and unlike surfaces in their slab's thickness and in how fully they're ended. The methods beyond DFT are single points on r²SCAN+rVV10's structures. The RPA takes the whole slab and PBEsol's orbitals, and rSE adds renormalised single excitations. A CCSD(T)-corrected value is RPA+rSE's on the slab, or failing that r²SCAN+rVV10's, plus CCSD(T)'s difference from it on a capped cluster."], "members": [{"member": "bare monoclinic ZrO₂(-111)", "note": "0.8 per nm²; Al bonded to the surface's O at 1.76 Å; counted from the monomer, though its vapour can be largely dimers; in r²SCAN+rVV10 its class is unchecked against measurements; in RPA+rSE its class is unchecked against measurements", "RPA+rSE": -2.73, "RPA": -2.58, "r²SCAN+rVV10": -2.84, "rev-vdW-DF2": -2.45, "RPBE-D3": -2.28, "HSE06-D3": -3.02, "ωB97M-V": -2.92}, {"member": "fluorinated monoclinic ZrO₂(-111), with 18.0 F per nm²", "note": "0.8 per nm²; Cl bonded to the surface's Zr at 2.69 Å, with 1 Zr–F bond of the slab opened; counted from a metastable form of the clean slab; counted from the monomer, though its vapour can be largely dimers; the search also met a lower product of a reaction, at -1.57 eV in r²SCAN+rVV10; in r²SCAN+rVV10 its class is unchecked against measurements; in RPA+rSE its class is unchecked against measurements", "RPA+rSE": -1.39, "RPA": -1.3, "r²SCAN+rVV10": -1.45, "rev-vdW-DF2": -1.19, "RPBE-D3": -0.98, "HSE06-D3": -1.6, "ωB97M-V": -1.49}, {"member": "hydroxylated monoclinic ZrO₂(-111), with 4.5 bridging OH per nm²", "note": "0.8 per nm²; Cl bonded to the surface's Zr at 2.74 Å, hydrogen-bonded, with 1 Al–Cl bond much stretched, with 1 Zr–O bond of the slab opened; counted from the monomer, though its vapour can be largely dimers; in r²SCAN+rVV10 its class is unchecked against measurements; its own record has a doubt; in RPA+rSE its class is unchecked against measurements", "RPA+rSE": -2.63, "RPA": -2.5, "r²SCAN+rVV10": -2.84, "rev-vdW-DF2": -2.41, "RPBE-D3": -2.27, "HSE06-D3": -3.07, "ωB97M-V": -2.93}], "agreement": {"margin": 0.05, "all methods": {"on_each_member's_sign": {"agree": 3, "disagree": 0}, "on_each_pair's_order": {"agree": 2, "disagree": 0, "too_close_to_tell": 1}}, "RPA against RPA+rSE": {"on_each_member's_sign": {"agree": 3, "disagree": 0}, "on_each_pair's_order": {"agree": 3, "disagree": 0}, "mean_difference": 0.123, "mean_absolute_difference_as_percent_of_the_mean_size": 5.5, "mean_absolute_difference_in_changes_between_members_as_percent_of_their_mean_size": 4.5}, "r²SCAN+rVV10 against RPA+rSE": {"on_each_member's_sign": {"agree": 3, "disagree": 0}, "on_each_pair's_order": {"agree": 2, "disagree": 0, "too_close_to_tell": 1}, "mean_difference": -0.127, "mean_absolute_difference_as_percent_of_the_mean_size": 5.6, "mean_absolute_difference_in_changes_between_members_as_percent_of_their_mean_size": 11.2}, "rev-vdW-DF2 against RPA+rSE": {"on_each_member's_sign": {"agree": 3, "disagree": 0}, "on_each_pair's_order": {"agree": 2, "disagree": 0, "too_close_to_tell": 1}, "mean_difference": 0.233, "mean_absolute_difference_as_percent_of_the_mean_size": 10.4, "mean_absolute_difference_in_changes_between_members_as_percent_of_their_mean_size": 6.0}, "RPBE-D3 against RPA+rSE": {"on_each_member's_sign": {"agree": 3, "disagree": 0}, "on_each_pair's_order": {"agree": 2, "disagree": 0, "too_close_to_tell": 1}, "mean_difference": 0.407, "mean_absolute_difference_as_percent_of_the_mean_size": 18.1, "mean_absolute_difference_in_changes_between_members_as_percent_of_their_mean_size": 6.7}, "HSE06-D3 against RPA+rSE": {"on_each_member's_sign": {"agree": 3, "disagree": 0}, "on_each_pair's_order": {"agree": 2, "disagree": 0, "too_close_to_tell": 1}, "mean_difference": -0.313, "mean_absolute_difference_as_percent_of_the_mean_size": 13.9, "mean_absolute_difference_in_changes_between_members_as_percent_of_their_mean_size": 17.2}, "ωB97M-V against RPA+rSE": {"on_each_member's_sign": {"agree": 3, "disagree": 0}, "on_each_pair's_order": {"agree": 2, "disagree": 0, "too_close_to_tell": 1}, "mean_difference": -0.197, "mean_absolute_difference_as_percent_of_the_mean_size": 8.7, "mean_absolute_difference_in_changes_between_members_as_percent_of_their_mean_size": 14.9}}}]}